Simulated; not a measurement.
{"formula": "Cs2CuAs", "space_group": "Cmcm", "property": "effective masses", "method": {"name": "r²SCAN+rVV10 without spin–orbit coupling or phonons, as the bare bands' conductivity masses, averaged over each edge's carriers at 300 K", "program": "The DFT code and BoltzTraP2 26.3.1", "known_error": "In our tests against HSE06 with spin–orbit coupling, r²SCAN's mean masses were 8% off for the electrons of 12 semiconductors and 13% off for the holes of nine, which were mostly too light."}, "notes": ["A carrier's mass is the harmonic mean over directions.", "The distance to the next band is the least at one k-point, among the states within 0.1 eV of the edge.", "Coordinates of k are in the reciprocal axes of the conventional cell.", "The remaining notes are on the crystal's structure and ground state.", "The gap in r²SCAN+rVV10 is typically 20 to 30% too narrow, by our tests."], "values": {"electron_mass_mₑ": 0.42, "electron_masses_by_direction_mₑ": {"along b": 0.31, "along a": 0.51, "along c": 0.52}, "electron_density_of_states_mass_mₑ": 0.7, "effective_density_of_conduction_states_at_300_K_per_cm3": 1.5e+19, "conduction_bottom_at": "zone-boundary point k = (0.5, 0.5, 0)", "distance_to_the_next_conduction_band_eV": 0.78, "hole_mass_mₑ": 1.6, "hole_masses_by_direction_mₑ": {"along a": 1.0, "along c": 1.5, "along b": 6.3}, "hole_density_of_states_mass_mₑ": 1.8, "effective_density_of_valence_states_at_300_K_per_cm3": 5.9e+19, "valence_top_at": "Γ", "distance_to_the_next_valence_band_eV": 0.58}, "structure": {"cell": {"a": 11.157, "b": 7.566, "c": 6.379}, "sites": [["Cs", "8g", 0.1672, 0.343, 0.25], ["Cu", "4a", 0, 0, 0], ["As", "4c", 0, 0.7781, 0.25]], "relaxed_in": "r²SCAN+rVV10", "starting_structure": "a guess, made by putting other elements into a known structure and scaling its cell"}, "ground_state": {"method": "r²SCAN+rVV10", "program": "dft", "energy_above_hull_meV_per_atom": 0, "magnetic_order": "none"}, "run_times": {"this_property": ["r²SCAN+rVV10 single point with band energies (8 atoms, 36 k-points, bands at 45 k-points): 20 s on 4 vCPUs (Intel Xeon).", "r²SCAN+rVV10 single point with band energies, 5 runs (8 atoms, 36 k-points): from 7 s (bands at 257 k-points) to 21 s (bands at 320 k-points) on 16 vCPUs, summing to 61 s.", "BoltzTraP2, band interpolation and Boltzmann transport (8 atoms, 5 bands, 704 irreducible k-points): 19 s on 4 vCPUs (AMD EPYC).", "Together these used 19 vCPU-minutes."]}}